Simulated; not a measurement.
{"series": "Adsorption of the compounds MCl4 on hydroxylated β-Ga₂O₃(010), with 5.8 terminal OH and 5.8 bridging OH per nm²", "what_changes": "the central atom M", "about": "These values are gathered from the members' own records, and the series may have further members that aren't given here. A pair of members is compared in the methods that have both. The methods disagree on it if two put it in opposite orders, each by more than any stated margin, and it's otherwise too close to tell if one is within that margin. Signs are counted likewise. A percentage is null where the mean size is within the margin. Agreement between methods doesn't show that they're right.", "quantities": [{"quantity": "adsorption energy, in eV", "methods_and_checks": ["Plane-wave PAW DFT, with one adsorbate in a periodic slab's cell. A learned potential proposed the poses, r²SCAN+rVV10 relaxed the best, and the other functionals took its lowest structure, which they relaxed again on metals and left as it was elsewhere, so another form may be lower in them. Each value is for the lowest structure found in which the adsorbate stays whole, counted from the clean slab and the free adsorbate, and is negative for binding. A member that reacted in every start, or in effect in its lowest structure, is missing. Reactions weren't searched for and no barrier was calculated, so a member with no remark on a lower product may be only metastable too. Members can also differ in their cell, as each one's coverage shows, and unlike surfaces in their slab's thickness and in how fully they're ended."], "members": [{"member": "SiCl4", "note": "0.7 per nm²; Si bonded to the surface's O at 1.75 Å, hydrogen-bonded, with 2 O–H bonds of the slab opened; counted from a metastable form of the clean slab; the search also met a lower product of a reaction, at -2.00 eV in r²SCAN+rVV10; its class is unchecked against measurements", "r²SCAN+rVV10": -1.2, "rev-vdW-DF2": -0.85, "RPBE-D3": -0.45, "HSE06-D3": -1.32, "ωB97M-V": -1.22}, {"member": "TiCl4", "note": "0.7 per nm²; Ti bonded to the surface's O at 2.08 Å, hydrogen-bonded; counted from a metastable form of the clean slab; its class is unchecked against measurements", "r²SCAN+rVV10": -1.85, "rev-vdW-DF2": -1.52, "RPBE-D3": -1.47, "HSE06-D3": -1.96, "ωB97M-V": -1.87}, {"member": "ZrCl4", "note": "0.7 per nm²; Zr bonded to the surface's O at 2.12 Å, hydrogen-bonded, with 1 Zr–Cl bond much stretched; counted from a metastable form of the clean slab; the search also met a lower product of a reaction, at -2.57 eV in r²SCAN+rVV10; its class is unchecked against measurements; its own record has a doubt", "r²SCAN+rVV10": -2.5, "rev-vdW-DF2": -2.01, "RPBE-D3": -1.77, "HSE06-D3": -2.5, "ωB97M-V": -2.63}, {"member": "HfCl4", "note": "0.7 per nm²; Hf bonded to the surface's O at 2.18 Å, hydrogen-bonded; counted from a metastable form of the clean slab; its class is unchecked against measurements", "r²SCAN+rVV10": -2.52, "rev-vdW-DF2": -2.13, "RPBE-D3": -1.99, "HSE06-D3": -2.64, "ωB97M-V": -2.63}], "agreement": {"margin": 0.05, "all methods": {"on_each_member's_sign": {"agree": 4, "disagree": 0}, "on_each_pair's_order": {"agree": 5, "disagree": 0, "too_close_to_tell": 1}}, "rev-vdW-DF2 against r²SCAN+rVV10": {"on_each_member's_sign": {"agree": 4, "disagree": 0}, "on_each_pair's_order": {"agree": 5, "disagree": 0, "too_close_to_tell": 1}, "mean_difference": 0.39, "mean_absolute_difference_as_percent_of_the_mean_size": 19.3, "mean_absolute_difference_in_changes_between_members_as_percent_of_their_mean_size": 11.3}, "RPBE-D3 against r²SCAN+rVV10": {"on_each_member's_sign": {"agree": 4, "disagree": 0}, "on_each_pair's_order": {"agree": 5, "disagree": 0, "too_close_to_tell": 1}, "mean_difference": 0.598, "mean_absolute_difference_as_percent_of_the_mean_size": 29.6, "mean_absolute_difference_in_changes_between_members_as_percent_of_their_mean_size": 28.4}, "HSE06-D3 against r²SCAN+rVV10": {"on_each_member's_sign": {"agree": 4, "disagree": 0}, "on_each_pair's_order": {"agree": 5, "disagree": 0, "too_close_to_tell": 1}, "mean_difference": -0.0875, "mean_absolute_difference_as_percent_of_the_mean_size": 4.3, "mean_absolute_difference_in_changes_between_members_as_percent_of_their_mean_size": 8.0}, "ωB97M-V against r²SCAN+rVV10": {"on_each_member's_sign": {"agree": 4, "disagree": 0}, "on_each_pair's_order": {"agree": 5, "disagree": 0, "too_close_to_tell": 1}, "mean_difference": -0.07, "mean_absolute_difference_as_percent_of_the_mean_size": 3.5, "mean_absolute_difference_in_changes_between_members_as_percent_of_their_mean_size": 9.1}}}]}